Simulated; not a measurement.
{"material": "amorphous Si₆₆Al₃₄ oxynitride with 32% N", "family": "silicate, aluminate and oxynitride glasses", "design": {"Al": 34, "Mg": 0, "Sr": 0, "La": 0, "Y": 0, "Sc": 0, "Ta": 0, "Ti": 0, "nitrogen": 32}, "nominal_atomic_percent": {"Si": 25.61, "Al": 13.19, "O": 41.62, "N": 19.59}, "method": "One small cell of this glass, which a learned potential quenched from the melt. r²SCAN in the DFT code relaxed the atoms without spin, in a cell whose volume the potential had set, and HSE06 was run on the result. A gap lies between a cell's highest filled and lowest empty levels at Γ, so tail and defect states count. The formation energy is from the elements' crystals and O₂ and N₂ molecules, with no correction. The quench is many orders of magnitude faster than any real melt's, and the glass has no hydrogen or pores, so a deposited film may be denser or lighter. This composition may crystallise, unmix or lose nitrogen when it is really melted.", "check_against_measurements": "None of these values has been checked against measurements.", "atoms_in_the_cell": {"Al": 11, "N": 15, "O": 32, "Si": 19}, "shows_crystalline_order": false, "formation_energy_ev_per_atom": -2.311, "r2scan_gap_ev": 3.728, "hse06_gap_ev": 4.699, "relaxation": {"converged": true, "steps": 6, "energy_change_ev": -0.097, "largest_force_left_ev_per_angstrom": 0.043}, "structure_from_the_learned_potential": {"cubic_cell_side_angstrom": 9.82, "positions_angstrom": {"Al": [[0.672, 2.755, 1.579], [8.337, 4.389, 1.989], [2.945, 5.469, 8.248], [4.197, 2.23, 6.298], [5.49, 9.32, 3.629], [3.923, 9.349, 1.052], [1.048, 8.217, 3.561], [8.983, 9.725, 8.472], [9.004, 7.544, 0.978], [6.435, 6.848, 1.628], [4.125, 6.424, 2.939]], "N": [[1.878, 4.977, 4.909], [8.0, 0.906, 0.013], [1.731, 4.164, 7.528], [3.707, 4.14, 9.338], [0.783, 7.917, 1.73], [1.875, 2.046, 2.834], [9.145, 4.735, 5.893], [1.676, 6.432, 9.283], [5.532, 8.761, 5.397], [7.862, 2.925, 7.792], [0.029, 6.688, 3.961], [0.835, 6.925, 6.635], [6.829, 0.611, 2.822], [3.773, 6.493, 6.688], [7.861, 0.051, 7.016]], "O": [[4.268, 3.933, 6.424], [5.498, 9.723, 0.524], [2.616, 7.519, 4.361], [5.889, 7.939, 7.642], [7.461, 8.34, 1.227], [8.012, 7.401, 5.905], [2.818, 0.014, 9.68], [5.193, 5.468, 1.509], [0.824, 9.755, 4.317], [5.468, 7.688, 2.827], [6.528, 5.154, 6.613], [4.31, 2.921, 1.986], [9.243, 7.938, 9.018], [3.288, 9.11, 7.154], [7.509, 2.003, 5.154], [2.359, 5.807, 2.34], [5.621, 1.56, 6.961], [1.494, 2.572, 0.063], [0.849, 2.439, 5.41], [8.79, 5.579, 8.28], [7.28, 3.469, 2.989], [0.82, 0.227, 8.009], [6.309, 3.331, 0.246], [0.257, 4.364, 2.514], [3.964, 1.924, 4.596], [8.849, 3.301, 0.688], [4.0, 0.262, 2.711], [2.973, 1.796, 7.721], [4.832, 5.61, 4.378], [3.493, 7.639, 1.304], [8.012, 6.033, 1.474], [9.252, 1.852, 3.13]], "Si": [[2.42, 3.12, 8.707], [2.278, 6.528, 5.663], [5.011, 5.239, 5.924], [0.94, 3.975, 6.02], [7.206, 1.617, 6.726], [1.099, 5.429, 3.441], [4.851, 3.93, 0.787], [3.541, 1.882, 3.031], [2.401, 0.245, 8.17], [0.809, 1.516, 4.042], [6.955, 0.127, 1.141], [7.612, 1.968, 3.528], [6.945, 8.542, 6.453], [4.544, 8.168, 6.7], [8.001, 4.569, 7.168], [0.271, 6.657, 8.272], [9.303, 6.466, 5.557], [2.009, 7.004, 1.042], [7.708, 2.586, 9.516]]}}, "structure_relaxed_by_dft": {"cubic_cell_side_angstrom": 9.82, "positions_angstrom": {"Al": [[0.691, 2.741, 1.584], [8.345, 4.383, 1.99], [2.924, 5.456, 8.253], [4.211, 2.212, 6.289], [5.48, 9.357, 3.64], [3.935, 9.342, 1.036], [1.02, 8.236, 3.575], [9.002, 9.728, 8.45], [9.016, 7.561, 0.988], [6.457, 6.848, 1.673], [4.116, 6.436, 2.933]], "N": [[1.863, 4.985, 4.917], [8.002, 0.905, 9.818], [1.719, 4.149, 7.545], [3.704, 4.139, 9.348], [0.792, 7.979, 1.724], [1.887, 2.066, 2.857], [9.133, 4.729, 5.87], [1.668, 6.449, 9.286], [5.547, 8.779, 5.409], [7.856, 2.928, 7.785], [0.019, 6.696, 3.953], [0.826, 6.923, 6.636], [6.812, 0.638, 2.808], [3.779, 6.482, 6.686], [7.857, 0.052, 7.012]], "O": [[4.266, 3.914, 6.39], [5.503, 9.711, 0.492], [2.596, 7.538, 4.378], [5.9, 7.93, 7.647], [7.464, 8.343, 1.233], [8.011, 7.386, 5.927], [2.798, 9.813, 9.693], [5.211, 5.468, 1.511], [0.812, 9.767, 4.338], [5.464, 7.702, 2.834], [6.512, 5.159, 6.6], [4.32, 2.909, 1.984], [9.234, 7.934, 9.018], [3.313, 9.099, 7.181], [7.471, 1.999, 5.146], [2.338, 5.831, 2.352], [5.621, 1.546, 6.97], [1.516, 2.544, 0.068], [0.843, 2.444, 5.421], [8.779, 5.581, 8.265], [7.287, 3.477, 2.988], [0.835, 0.219, 7.982], [6.317, 3.313, 0.256], [0.261, 4.354, 2.52], [4.009, 1.874, 4.587], [8.863, 3.314, 0.669], [3.987, 0.257, 2.691], [2.983, 1.789, 7.732], [4.818, 5.605, 4.353], [3.501, 7.62, 1.307], [8.027, 6.033, 1.479], [9.253, 1.855, 3.134]], "Si": [[2.428, 3.107, 8.71], [2.273, 6.535, 5.667], [4.993, 5.228, 5.908], [0.936, 3.979, 6.022], [7.197, 1.613, 6.718], [1.09, 5.427, 3.449], [4.862, 3.919, 0.792], [3.552, 1.879, 3.035], [2.413, 0.239, 8.177], [0.806, 1.526, 4.053], [6.95, 0.137, 1.13], [7.611, 1.98, 3.53], [6.951, 8.54, 6.461], [4.558, 8.164, 6.705], [7.991, 4.568, 7.148], [0.267, 6.657, 8.269], [9.299, 6.461, 5.546], [1.99, 7.033, 1.041], [7.716, 2.586, 9.504]]}}, "run_times": ["a learned potential's quench at 7 K/ps in LAMMPS, 4 melts to a run, 4 runs (400 to 402 atoms): 5,025 to 5,134 s each on 4 vCPUs (AMD EPYC).", "a learned potential's quench of 6 small cells in LAMMPS (80 atoms): 228 s on 4 vCPUs (AMD EPYC).", "r²SCAN relaxation, 6 runs (77 to 80 atoms): 15 to 81 s each on 16 vCPUs (AMD EPYC, Intel Xeon).", "r²SCAN single point, 6 runs (77 to 80 atoms): 7 to 23 s each on 16 vCPUs (AMD EPYC, Intel Xeon).", "HSE06 single point, 6 runs (77 to 80 atoms): 21 to 90 s each on 16 vCPUs (AMD EPYC, Intel Xeon)."]}